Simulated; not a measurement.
{"formula": "Lu3PO3", "space_group": "C2/m", "property": "orbital make-up of the electronic states", "method": {"name": "r²SCAN, with Löwdin's projections of the states", "program": "our DFT code", "known_error": "In our tests on 61 crystals, our DFT code and VASP agreed within 0.05 eV on a centre and 1 point on a share nine times in ten, but another choice of orbitals often changes a share by 10 to 60% of itself, and typically moves a centre by 0.1 eV, or by 0.3 for an early metal's d and 0.7 for a metal's p."}, "notes": ["Our DFT code projects the states on free atoms' orbitals, made orthogonal by Löwdin's method, and our own script averages over energy, so counts and shares are approximate.", "A shell's centre is the mean energy of the middle 80% of its filled states, over all its element's atoms, and its marks are the means around their 10% and 90% points. Its count includes its share of the bonds, so a formally empty shell has one too.", "What a shell has below the lowest energy that is counted, as in the 2s bands of N, O and F, is left out, so its count can be short.", "Energies are from the valence-band top, and states are counted down to −12 eV. A shell may have gaps between its marks, so its centre is a mean and needn't be a level. Weight in a distant band can pull a mark far out, and the centre too.", "The shares of the highest filled and the lowest empty state are means over any states that are degenerate with them. Those within 0.3 eV can differ, since a flatter band nearby can outweigh that state.", "The rest of the states lies in shells that aren't named, such as most elements' outer s, or in no orbital, as between the atoms. Most metals' empty p shells aren't projected on, so their neighbours' counts and shares take in part of that weight.", "The d shell of Lu is wide enough to take in part of the neighbours' states, so its weight in the filled states can be too high.", "r²SCAN puts Lu's filled 4f levels too high, so their centre is too shallow.", "These states are calculated without spin–orbit coupling, which would split Lu 4f.", "The remaining notes are on the crystal's structure and ground state.", "The gap in r²SCAN is typically 20 to 30% too narrow, by our tests."], "structure": {"cell": {"a": 12.49, "b": 3.599, "c": 11.309, "beta": 118.66}, "sites": [["Lu", "4i", 0.112, 0, 0.4418], ["Lu", "4i", 0.1253, 0, 0.8895], ["Lu", "4i", 0.3278, 0, 0.7849], ["P", "4i", 0.3828, 0, 0.3162], ["O", "4i", 0.0676, 0, 0.1981], ["O", "4i", 0.3102, 0, 0.589], ["O", "4i", 0.3361, 0, 0.9853]], "relaxed_in": "r²SCAN", "starting_structure": "a guess, made by putting other elements into a known structure and scaling its cell"}, "values": {"filled_shells": {"Lu 5d": {"electrons_per_atom": 1.4, "centre_eV": -4.85, "lower_mark_eV": -7.9, "upper_mark_eV": -1.8}, "Lu 4f": {"electrons_per_atom": 14.0, "centre_eV": -4.73, "lower_mark_eV": -5.2, "upper_mark_eV": -4.3}, "P 3p": {"electrons_per_atom": 4.1, "centre_eV": -2.23, "lower_mark_eV": -4.1, "upper_mark_eV": -1.0}, "O 2p": {"electrons_per_atom": 4.9, "centre_eV": -5.19, "lower_mark_eV": -6.4, "upper_mark_eV": -3.4}}, "shares_within_0.3_eV_of_the_valence_band_top_percent": {"P 3p": 72, "Lu 5d": 19, "O 2p": 5, "Lu 4f": 1, "the rest": 2}, "shares_within_0.3_eV_of_the_conduction_band_bottom_percent": {"Lu 5d": 71, "O 2p": 6, "P 3p": 1, "the rest": 22}, "shares_of_the_highest_filled_state_percent": {"P 3p": 73, "Lu 5d": 18, "O 2p": 6, "Lu 4f": 1, "the rest": 1}, "shares_of_the_lowest_empty_state_percent": {"Lu 5d": 66, "O 2p": 6, "the rest": 28}}, "ground_state": {"method": "r²SCAN", "program": "our DFT code", "energy_above_hull_meV_per_atom": 110, "magnetic_order": "none"}, "run_times": {"this_property": ["Our DFT code, r²SCAN single point with density of states (14 atoms, 8×8×8 k-mesh, 16×16×16 k-mesh for the density of states): 3.0 min on 16 vCPUs (Intel Xeon)."]}}